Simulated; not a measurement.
{"formula": "SnTa3(PO4)6", "space_group": "R3", "property": "magnetic ground state among collinear orders", "method": {"name": "r²SCAN", "program": "dft", "known_error": "On insulators without a U in our tests, it told rightly whether a magnet has a net moment or is an antiferromagnet in 124 of 135, missed measured ordered moments by 0.4 μB on average, and gave an order to 9 of 22 that really have none. Its competing phases and elements may have used one too. Put on one zero, their energies agreed within 0.13 meV per atom in nine of ten, but about one magnetic run in fifty ended in another state."}, "notes": ["The moments are spins alone, and a site's is that within a sphere whose radius is about 0.4 of its atom's shortest bond. That holds only a third to three quarters of a 4d or 5d ion's spin.", "A label such as Ta2 counts that element's sites, in the structure's order.", "The values with spin–orbit coupling rest on a further run, with no atom moved and the spins started along c. All the others leave it out.", "The magnetic orders were compared without spin–orbit coupling, which is strong on Ta, and can change which is lowest."], "caution": "Some of these results are doubtful; see the notes after them.", "structure": {"cell": {"a": 8.702, "c": 22.167}, "sites": [["Sn", "3a", 0, 0, -0.0007], ["Ta", "3a", 0, 0, 0.2152], ["Ta", "3a", 0, 0, 0.4995], ["Ta", "3a", 0, 0, 0.7137], ["P", "9b", 0.0016, 0.2872, 0.6076], ["P", "9b", 0.005, 0.7203, 0.1052], ["O", "9b", 0.0098, 0.1889, 0.5512], ["O", "9b", 0.0098, 0.1899, 0.2649], ["O", "9b", 0.0474, 0.8342, 0.7628], ["O", "9b", 0.0597, 0.8439, 0.0511], ["O", "9b", 0.1547, 0.6788, 0.1163], ["O", "9b", 0.1586, 0.6807, 0.8287], ["O", "9b", 0.1629, 0.4559, 0.3299], ["O", "9b", 0.1767, 0.4593, 0.6121]], "relaxed_in": "r²SCAN", "starting_structure": "a guess, made by putting other elements into another crystal's structure, and relaxing or resizing it with learned potentials"}, "values": {"magnetic_order": "ferromagnetic", "kind_of_order_is_decided_in_this_method": false, "net_moment_μB_per_formula_unit": 1.0, "magnetisation_T": 0.024, "site_moments_μB": {"Ta2": 0.06, "Ta3": 0.33}, "with_spin_orbit": {"sizes_of_spin_moments_μB": {"Ta": {"from": 0.02, "to": 0.31}}, "net_spin_moment_μB_per_formula_unit": 0.92}, "without_it_on_the_same_k_points": {"sizes_of_spin_moments_μB": {"Ta": {"from": 0.02, "to": 0.33}}, "net_spin_moment_μB_per_formula_unit": 1.0}, "list_of_orders": [{"order": "parallel spins", "energy_meV_per_magnetic_atom": 0}, {"order": "spins opposed in 2/3 of the Ta3–Ta3 pairs at 8.70 Å and 1/3 at 8.94 Å", "energy_meV_per_magnetic_atom": 1.7}, {"order": "spins opposed in 2/3 of the Ta3–Ta3 pairs at 8.70 Å and 2/3 at 8.94 Å", "energy_meV_per_magnetic_atom": 1.9}, {"order": "spins opposed in none of the Ta3–Ta3 pairs at 8.70 Å and all at 8.94 Å", "energy_meV_per_magnetic_atom": 3.2}]}, "ground_state": {"method": "r²SCAN", "program": "dft", "energy_above_hull_meV_per_atom": 3}, "notes_on_the_results": {"notes": ["By their coarse meshes of k-points, the list's energies can be several meV off.", "The magnetic order is undecided, since the lowest states are too close to rank with confidence. The values are for one of them.", "This is the lowest state found from five collinear starts. The list's distances and energies, per magnetic atom, are from rougher runs with fewer k-points, on the structure relaxed from parallel spins. The list leaves out the state without moments, which lies at +227. The atoms that count as magnetic here are 1/3 of the Ta.", "Without a U, the gap in r²SCAN of a compound with moments on an open d shell can be several times too narrow."]}}